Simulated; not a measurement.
{"material": "Pna2₁ LiB₃O₅(100) on R-3c LaAlO₃(11-20)", "family": "junctions of semiconductors and insulators", "design": {"substrate": "LaAlO3", "film": "LiB3O5", "fit": 1}, "method": "One abrupt interface between two stoichiometric slabs in vacuum, at 0 K, with the film strained to the substrate. Indices are on the axes of each space group's standard setting. Each crystal was relaxed beforehand in r²SCAN+rVV10 in VASP. The learned potential PET-MAD ranked its faces and endings, and with D3 chose the arrangement, and but for magnetic metals and some other magnets set the film's thinning and inner displacements and each slab's far face, which DFT holds as they are. r²SCAN+rVV10 in our DFT code (PAW, 480 eV, dipole correction) relaxed up to 6 Å on each side of the interface, and the same atoms of each slab alone, for up to three pairs of endings. The values are those of the pair with the highest work of separation less the cost of its two cuts, which is the potential's less what the bare slabs gain in DFT. Band edges are those of the unstrained bulk crystals in HSE06, plus any spin–orbit shift from r²SCAN in VASP, lined up by the atoms' potentials in each slab's middle, and followed to the interface along any field there.", "check_against_measurements": {"summary": "The valence offsets were compared with published measurements on 103 pairs, whatever face was measured, and the conduction offsets on 40, many of them derived from measured gaps. They were 0.91 and 0.93 eV off (root mean square). Half of the valence offsets were within 0.38 eV, but 19 missed by over 1 eV, and the worst by 3.9 eV. Sorted afterwards, those with a face that is said to be made neutral by a partly filled plane, or with a warning of a field, did no better than predicting no change, and those with a gap of over 6 eV were about 1.2 eV off. The work and the dipole are unchecked. About a fifth of the library was added after this comparison: most of its magnets, ordered alloys and semimetals, every crystal of over 24 atoms, and those with Pr, Nd or a noble gas.", "properties": {"valence offset": {"bar": "missed, with a mean error in a change of 0.92 eV, against a bar of 0.35 and 1.76 for predicting no change", "least_change_taken_as_resolved": "0.95 eV"}, "conduction offset": {"bar": "missed, with a mean error in a change of 0.70 eV, against a bar of 0.35 and 1.42 for predicting no change", "least_change_taken_as_resolved": "0.95 eV"}}}, "warnings": ["Only those faces of LiB₃O₅ that have small cells were tried, so it may have one of lower energy.", "Nothing tests how far the two crystals would react in time, or whether this interface could be grown. Other faces, endings or oxygen contents can give very different values."], "caution": "Some of these results are doubtful; see the notes after them.", "substrate": {"formula": "LaAlO3", "space_group": "R-3c", "lattice_lengths_A": [5.35, 5.35, 13.066], "face": "(11-20)", "cells_in_the_ending": 1, "outer_planes_before_relaxing": "O₂, La₂Al₂O at 1.4 Å, O at 1.6 Å, O₄ at 2.8 Å (the cut goes through a plane of O₄, and leaves it partly filled, with O₂)", "on_the_relaxed_bare_face": "each element's outermost atom lies at a depth of 0.0 Å for O, 0.9 Å for La and 1.1 Å for Al", "hse06_gap_eV": 5.24, "r2scan_rvv10_gap_without_spin_orbit_coupling_eV": 4.34, "spin_orbit_coupling_included": true, "bare_ionisation_energy_eV": 7.44, "bare_electron_affinity_eV": 2.2}, "film": {"formula": "LiB3O5", "space_group": "Pna2_1", "lattice_lengths_A": [8.302, 7.328, 5.168], "face": "(100)", "cells_in_the_ending": 1, "outer_planes_before_relaxing": "O, B at 0.4 Å, BO at 0.7 Å, LiO₂ at 1.2 Å (the cut goes through a plane of O₂, and leaves it partly filled, with O)", "on_the_relaxed_bare_face": "each element's outermost atom lies at a depth of 0.0 Å for O, 0.4 Å for B and 1.1 Å for Li", "note": "The lattice lengths are the unstrained crystal's, and the bare levels the strained film's.", "hse06_gap_eV": 8.42, "r2scan_rvv10_gap_without_spin_orbit_coupling_eV": 7.15, "spin_orbit_coupling_included": false, "bare_ionisation_energy_eV": 8.83, "bare_electron_affinity_eV": 0.41}, "fit": "1 cell of LiB₃O₅(100) on 1 of LaAlO₃(11-20), with [001] along [1-10-1], in 40.4 Å² and 160 atoms; the film is strained by +3.4% and +3.1% in the plane and −2.9% along its normal", "values": {"valence_offset_eV": -1.24, "conduction_offset_eV": 1.94, "work_of_separation_J_per_m2": 1.52, "shortest_distance_across_A": 1.45, "interface_dipole_eV": 0.15, "alignment": "straddling (type I), with the lower conduction edge in LaAlO₃ and the higher valence edge in LaAlO₃"}, "standard_errors": {"work_of_separation_J_per_m2": 0.07, "valence_offset_eV": 0.59, "conduction_offset_eV": 0.59, "interface_dipole_eV": 0.38, "shortest_distance_across_A": 0.01}, "definitions": {"valence_offset_eV": "The film's valence edge less the substrate's.", "conduction_offset_eV": "The film's conduction edge less the substrate's.", "work_of_separation_J_per_m2": "The energy to part the interface into two relaxed slabs, with the film still strained.", "shortest_distance_across_A": "The shortest distance between an atom of the substrate and one of the film.", "interface_dipole_eV": "How far joining raises the film's levels against the substrate's, from where a common vacuum level puts them.", "standard_errors": "Rough allowances for tied endings, a field in a slab, charge in r²SCAN's bands or a semimetal's gap on the k-mesh. They aren't statistical, and leave out the method's own error."}, "search": ["the learned potential PET-MAD, with D3's dispersion, relaxed 64 placings of 6 pairs of endings, and has a work of separation of 1.60 J/m² for this one", "LaAlO₃ ends, before relaxing and in one cell of its face, in O₂, La₂Al₂O at 1.4 Å, O at 1.6 Å, O₄ at 2.8 Å (the cut goes through a plane of O₄, and leaves it partly filled, with O₂)", "LiB₃O₅ ends, before relaxing and in one cell of its face, in O, B at 0.4 Å, BO at 0.7 Å, LiO₂ at 1.2 Å (the cut goes through a plane of O₂, and leaves it partly filled, with O)"], "other_endings": ["in the same DFT with LaAlO₃ ending in O₂, La₂Al₂O at 1.2 Å, O at 1.4 Å, O₄ at 2.6 Å (the cut goes through a plane of O₄, and leaves it partly filled, with O₂) and LiB₃O₅ ending in LiO, B at 1.1 Å, O₂ at 1.6 Å, BO at 2.3 Å (the cut goes through a plane of LiO₂, and leaves it partly filled, with LiO), which ranks 0.13 J/m² behind: valence offset −2.41 eV, conduction offset +0.76 eV, dipole −0.62 eV and work of separation 1.39 J/m², with a bare ionisation energy of 7.54 eV for LaAlO₃, a bare ionisation energy of 9.34 eV for LiB₃O₅ and B–O nearest across (its joined cell's furthest atom, of Li, moved 1.58 Å; less sure, for a rearranged joined cell)", "in the same DFT with LaAlO₃ ending in another arrangement of the same planes and LiB₃O₅ ending in LiO, B at 1.1 Å, O₂ at 1.6 Å, BO at 2.3 Å (the cut goes through a plane of LiO₂, and leaves it partly filled, with LiO), which ranks 0.18 J/m² behind: valence offset −2.36 eV, conduction offset +0.82 eV, dipole −0.66 eV and work of separation 1.44 J/m², with a bare ionisation energy of 7.64 eV for LaAlO₃, a bare ionisation energy of 9.34 eV for LiB₃O₅ and B–O nearest across (its joined cell's furthest atom, of Li, moved 1.65 Å; less sure, for a rearranged joined cell)", "another pair of endings ties with the first, in this ranking or in the potential's alone, so its values could have come first"], "bonding": "shortest distance across 1.45 Å (B–O, the film's atom first); contacts within 1.17 times their covalent radii and 0.7 Å of both atoms' shortest: B–O 2.5 per nm² at 1.45 Å, O–Al 2.5 per nm² at 1.95 Å, Li–O 2.5 per nm² at 2.03 Å, O–La 5.0 per nm² at 2.63–2.88 Å, B–La 2.5 per nm² at 3.15 Å", "structure": {"cell_A": [[5.339, 0.0, 0.0], [-0.02, 7.558, 0.0], [0.0, 0.0, 53.76]], "symbols": "O O O La La Al Al O O O O O O La La Al Al O O O O O O La La Al Al O O O O O O La La Al Al O O O O O O La La Al Al O O O O O O La La Al Al O O O O O O La La Al Al O O O O B B O O O Li O B B O Li O O O B B O O B B O O O Li O B B O Li O O O B B O O B B O O O Li O B B O Li O O O B B O O B B O O O Li O B B O Li O O O B B O O B B O O O Li O B B O Li O O O B B O", "substrate_atoms": 70, "positions_from_the_learned_potential_A": [[1.66, 0.02, 7.44], [1.63, 3.77, 7.49], [5.16, 5.68, 8.29], [2.6, 5.68, 8.41], [2.6, 1.9, 8.43], [0.15, 7.53, 8.54], [0.14, 3.81, 8.56], [5.23, 1.88, 8.46], [3.91, 3.82, 9.64], [1.24, 7.45, 9.96], [3.96, 7.52, 9.72], [1.19, 3.87, 10.03], [2.65, 1.89, 11.03], [5.32, 1.88, 11.16], [5.28, 5.69, 11.18], [2.67, 3.77, 11.16], [2.66, 0.01, 11.16], [2.71, 5.67, 11.28], [1.33, 0.09, 12.51], [4.09, 3.67, 12.4], [1.44, 3.69, 12.62], [4.0, 0.1, 12.5], [5.32, 5.67, 13.68], [2.65, 5.67, 13.83], [2.66, 1.89, 13.83], [5.32, 7.56, 13.83], [5.33, 3.78, 13.83], [5.33, 1.89, 13.98], [3.92, 3.89, 15.1], [1.39, 7.45, 15.1], [4.06, 7.45, 15.25], [1.25, 3.89, 15.25], [2.66, 1.89, 16.36], [5.33, 1.89, 16.51], [5.32, 5.67, 16.51], [2.66, 3.78, 16.51], [2.65, 7.56, 16.51], [2.65, 5.67, 16.66], [1.26, 0.11, 17.77], [4.07, 3.67, 17.77], [1.4, 3.67, 17.92], [3.93, 0.11, 17.92], [5.32, 5.67, 19.03], [2.65, 5.67, 19.18], [2.66, 1.89, 19.18], [5.32, 7.56, 19.18], [5.33, 3.78, 19.18], [5.33, 1.89, 19.33], [3.98, 3.91, 20.51], [1.41, 7.52, 20.41], [4.07, 7.42, 20.61], [1.32, 3.82, 20.5], [2.84, 1.89, 21.76], [5.33, 1.93, 21.82], [-0.0, 5.64, 21.86], [2.65, 3.8, 21.86], [2.66, 7.53, 21.87], [2.52, 5.67, 21.94], [1.28, 0.24, 23.05], [3.9, 3.89, 23.3], [1.26, 3.56, 23.07], [3.85, 7.42, 23.39], [0.29, 5.68, 24.24], [2.63, 5.55, 24.67], [2.63, 1.93, 24.54], [0.06, 0.02, 24.34], [0.06, 3.75, 24.51], [5.02, 1.88, 24.46], [1.17, 0.22, 25.77], [1.54, 3.62, 25.61], [2.08, 0.35, 46.32], [2.77, 6.89, 45.78], [2.38, 1.66, 45.88], [1.56, 2.65, 45.71], [2.17, 5.63, 45.57], [4.04, 7.06, 45.28], [3.0, 3.79, 45.18], [3.73, 1.86, 45.43], [4.36, 0.79, 44.85], [1.31, 5.8, 44.49], [0.35, 4.87, 44.19], [0.64, 2.81, 44.11], [1.47, 6.91, 43.75], [5.13, 1.01, 43.76], [3.62, 4.36, 43.31], [4.65, 5.26, 43.33], [0.39, 7.49, 42.98], [4.72, 6.43, 42.62], [2.05, 2.64, 42.53], [2.97, 3.77, 42.13], [2.03, 1.48, 41.82], [1.01, 0.55, 41.78], [2.18, 4.84, 41.49], [4.01, 3.29, 41.23], [3.21, 6.59, 41.23], [3.1, 1.11, 41.02], [4.02, 2.09, 40.62], [1.34, 4.55, 40.45], [0.42, 5.53, 40.06], [0.55, 0.05, 39.84], [1.35, 3.36, 39.83], [4.86, 1.8, 39.58], [3.64, 6.07, 39.28], [4.68, 5.16, 39.26], [0.31, 2.88, 38.94], [4.7, 4.0, 38.55], [2.04, 0.22, 38.49], [2.96, 6.66, 38.11], [2.02, 1.39, 37.78], [0.98, 2.29, 37.76], [2.18, 5.58, 37.46], [4.0, 7.14, 37.21], [3.21, 3.83, 37.19], [3.1, 1.75, 36.98], [4.02, 0.77, 36.59], [1.34, 5.87, 36.42], [0.42, 4.89, 36.02], [0.54, 2.82, 35.82], [1.33, 7.07, 35.8], [4.86, 1.06, 35.55], [3.64, 4.35, 35.25], [4.68, 5.26, 35.23], [0.29, 7.55, 34.9], [4.69, 6.43, 34.52], [2.03, 2.65, 34.46], [2.97, 3.76, 34.07], [2.02, 1.48, 33.75], [0.98, 0.57, 33.72], [2.18, 4.84, 33.43], [4.01, 3.29, 33.17], [3.21, 6.59, 33.17], [3.1, 1.11, 32.96], [4.02, 2.09, 32.56], [1.34, 4.55, 32.39], [0.42, 5.53, 32.0], [0.55, 0.05, 31.78], [1.35, 3.36, 31.77], [4.86, 1.79, 31.54], [3.67, 6.08, 31.16], [4.69, 5.16, 31.18], [0.3, 2.86, 30.88], [4.69, 3.97, 30.51], [2.03, 0.17, 30.4], [2.95, 6.63, 29.98], [1.98, 1.33, 29.67], [1.01, 2.3, 29.73], [2.15, 5.48, 29.39], [3.93, 7.12, 29.05], [2.85, 3.67, 29.68], [3.03, 1.73, 28.83], [3.97, 0.77, 28.44], [1.24, 5.79, 28.42], [0.41, 4.82, 27.85], [0.44, 2.89, 27.19], [1.18, 7.05, 27.97], [4.85, 1.09, 27.43], [4.32, 4.16, 26.07], [4.88, 5.16, 26.8], [0.32, 7.51, 26.93], [4.62, 6.47, 26.5]], "relaxed_positions_A": [[1.66, 0.02, 7.44], [1.63, 3.77, 7.49], [5.16, 5.68, 8.29], [2.6, 5.68, 8.41], [2.6, 1.9, 8.43], [0.15, 7.53, 8.54], [0.14, 3.81, 8.56], [5.23, 1.88, 8.46], [3.91, 3.82, 9.64], [1.24, 7.45, 9.96], [3.96, 7.52, 9.72], [1.19, 3.87, 10.03], [2.65, 1.89, 11.03], [5.32, 1.88, 11.16], [5.28, 5.69, 11.18], [2.67, 3.77, 11.16], [2.66, 0.01, 11.16], [2.71, 5.67, 11.28], [1.33, 0.09, 12.51], [4.09, 3.67, 12.4], [1.44, 3.69, 12.62], [4.0, 0.1, 12.5], [5.32, 5.67, 13.68], [2.65, 5.67, 13.83], [2.66, 1.89, 13.83], [5.32, 7.56, 13.83], [5.33, 3.78, 13.83], [5.33, 1.89, 13.98], [3.92, 3.89, 15.1], [1.39, 7.45, 15.1], [4.06, 7.45, 15.25], [1.25, 3.89, 15.25], [2.66, 1.89, 16.36], [5.33, 1.89, 16.51], [5.32, 5.67, 16.51], [2.66, 3.78, 16.51], [2.65, 7.56, 16.51], [2.65, 5.67, 16.66], [1.26, 0.11, 17.77], [4.07, 3.67, 17.77], [1.4, 3.67, 17.92], [3.93, 0.11, 17.92], [5.32, 5.67, 19.03], [2.65, 5.67, 19.18], [2.66, 1.89, 19.18], [5.32, 7.56, 19.18], [5.33, 3.78, 19.18], [5.33, 1.89, 19.33], [3.99, 3.91, 20.52], [1.41, 7.52, 20.43], [4.07, 7.41, 20.63], [1.32, 3.83, 20.52], [2.84, 1.89, 21.77], [5.33, 1.92, 21.83], [0.0, 5.64, 21.86], [2.65, 3.79, 21.87], [2.66, 7.54, 21.88], [2.52, 5.67, 21.99], [1.29, 0.25, 23.08], [3.91, 3.88, 23.32], [1.26, 3.56, 23.09], [3.86, 7.43, 23.41], [0.28, 5.68, 24.26], [2.65, 5.56, 24.65], [2.63, 1.94, 24.57], [0.08, 0.03, 24.36], [0.07, 3.75, 24.53], [5.03, 1.89, 24.5], [1.17, 0.21, 25.81], [1.54, 3.64, 25.64], [2.07, 0.34, 46.36], [2.76, 6.87, 45.82], [2.37, 1.64, 45.92], [1.55, 2.63, 45.75], [2.16, 5.62, 45.61], [4.03, 7.05, 45.32], [2.99, 3.78, 45.22], [3.72, 1.85, 45.48], [4.35, 0.78, 44.89], [1.3, 5.79, 44.54], [0.34, 4.85, 44.23], [0.63, 2.8, 44.15], [1.46, 6.9, 43.79], [5.12, 1.0, 43.81], [3.61, 4.34, 43.35], [4.64, 5.25, 43.37], [0.38, 7.48, 43.02], [4.71, 6.42, 42.66], [2.04, 2.63, 42.57], [2.96, 3.75, 42.17], [2.02, 1.47, 41.86], [1.0, 0.53, 41.83], [2.17, 4.83, 41.53], [4.0, 3.28, 41.27], [3.2, 6.58, 41.27], [3.09, 1.1, 41.06], [4.01, 2.08, 40.66], [1.33, 4.54, 40.49], [0.41, 5.52, 40.1], [0.55, 0.03, 39.88], [1.34, 3.35, 39.87], [4.85, 1.79, 39.62], [3.63, 6.05, 39.33], [4.67, 5.15, 39.3], [0.3, 2.87, 38.98], [4.69, 3.98, 38.59], [2.03, 0.2, 38.53], [2.95, 6.64, 38.15], [2.01, 1.37, 37.82], [0.97, 2.28, 37.8], [2.17, 5.57, 37.5], [3.99, 7.12, 37.25], [3.2, 3.81, 37.24], [3.09, 1.74, 37.02], [4.01, 0.76, 36.63], [1.33, 5.86, 36.46], [0.41, 4.87, 36.06], [0.54, 2.81, 35.86], [1.32, 7.06, 35.85], [4.85, 1.05, 35.59], [3.63, 4.34, 35.3], [4.67, 5.24, 35.27], [0.28, 7.53, 34.95], [4.68, 6.41, 34.56], [2.02, 2.64, 34.51], [2.96, 3.75, 34.11], [2.01, 1.47, 33.8], [0.97, 0.56, 33.77], [2.17, 4.83, 33.47], [4.0, 3.28, 33.21], [3.2, 6.58, 33.21], [3.09, 1.1, 33.0], [4.01, 2.08, 32.6], [1.33, 4.54, 32.43], [0.41, 5.52, 32.04], [0.55, 0.03, 31.83], [1.34, 3.35, 31.81], [4.86, 1.77, 31.58], [3.66, 6.08, 31.21], [4.67, 5.15, 31.23], [0.29, 2.85, 30.92], [4.67, 3.95, 30.55], [2.02, 0.16, 30.45], [2.94, 6.62, 30.03], [1.96, 1.32, 29.7], [0.99, 2.29, 29.77], [2.15, 5.47, 29.44], [3.93, 7.11, 29.1], [2.88, 3.66, 29.64], [3.01, 1.71, 28.85], [3.97, 0.75, 28.48], [1.23, 5.78, 28.47], [0.39, 4.81, 27.91], [0.41, 2.89, 27.15], [1.18, 7.04, 28.02], [4.86, 1.08, 27.48], [4.33, 4.15, 26.1], [4.88, 5.15, 26.84], [0.32, 7.5, 26.97], [4.62, 6.47, 26.54]], "largest_force_eV_per_A": 0.053}, "notes_on_the_results": {"warnings": ["LaAlO₃'s bare levels, and so the dipole, are those of its partly filled plane, and may be far from a real surface's. So may the line-up, where the crystals hardly bond.", "LiB₃O₅'s bare levels, and so the dipole, are those of its partly filled plane, and may be far from a real surface's. So may the line-up, where the crystals hardly bond.", "The joined cell has rearranged, moving an atom of O in LiB₃O₅ by 1.4 Å, and another search could end elsewhere."]}, "run_times": ["structure search with the learned potential PET-MAD and D3 (160 atoms): 946 s on 16 vCPUs (AMD EPYC).", "r²SCAN+rVV10 potentials and edges of a bulk crystal in our DFT code, 2 runs (10 to 36 atoms): 8 to 9 s each on 16 vCPUs (AMD EPYC, Intel Xeon).", "HSE06 band edges of a bulk crystal in our DFT code (10 atoms): 6 s on 16 vCPUs (AMD EPYC).", "HSE06 band edges of a bulk crystal in our DFT code (36 atoms): 11 s on 60 vCPUs (AMD EPYC).", "r²SCAN+rVV10 relaxation of a slab in our DFT code, 8 runs (70 to 160 atoms): 43 to 639 s each on 16 vCPUs (AMD EPYC).", "r²SCAN+rVV10 single point of a slab in our DFT code, 8 runs (70 to 160 atoms): 36 to 150 s each on 16 vCPUs (AMD EPYC)."]}